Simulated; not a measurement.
{"property": "how strain changes a point defect's energies", "host": "α-quartz", "formula": "SiO2", "defect": "F on a site of O paired with Sn on a site of Si", "symbol": "F_O–Sn_Si", "method": "Plane-wave PAW DFT, in a supercell of 144 sites with one k-point away from Γ, Gaussian smearing of 0.01 eV and no symmetry, at 0 K and without vibrations, dispersion or spin–orbit coupling. Each charge starts from its own lowest site, structure and spin, which a search of many sites, rebonded shapes and random moves had found in r²SCAN and HSE06, without strain and with an older build. HSE06 relaxed the atoms to 0.005 eV/Å without strain, and to 0.01 at each strain of the series. DD-r²SCAN and r²SCAN each moved the atoms again, without strain. Each method has its own lattice and elastic constants, and its cutoff's middle is 510 eV in HSE06, 570 eV in DD-r²SCAN and 570 eV in r²SCAN. DD-r²SCAN is a dielectric-dependent global hybrid on r²SCAN, whose 41.7% of exact exchange is the inverse of r²SCAN's optical permittivity. G₀W₀ gives only the slope of the host's gap, on r²SCAN's orbitals and lattice and among 4×4×2 k-points, and warned that its gap or screening isn't converged. Each relaxed cell was searched for lower electronic states, with an open shell's net spin held. A strained one starts from the unstrained structure and magnetic order, so another form may come lower under strain. Dipoles come from the stress less the perfect supercell's, averaged over the defect's own symmetry. Charged formation energies have Kumagai and Oba's correction, with r²SCAN's static permittivity and its slope in the strain. Their dipoles take the band edge's own slope, in place of the program's estimated offset.", "known_error": "Against measurements, and as a share of their mean size, HSE06 missed the volumes of 12 dopants in Si, Ge, GaAs and diamond by 20% on average, the pressure shifts of 16 levels in Si, Ge, GaAs and InP by 19%, and the traceless dipoles of 6 defects in Si and diamond by 26%, with every clear sign right. Most of those levels' shifts are largely the band's own. No other host was checked, and so no oxide or nitride.", "definitions": "Strain and stress are positive in tension. The conventional cell's a lies along x and its b in the plane of x and y, and tensors are listed as xx, yy, zz, yz, xz and xy. The elastic dipole is minus the formation energy's slope in the strain, with the atoms' chemical potentials fixed. The relaxation volume is that energy's slope in the pressure, where 1 Å³ is 6.24 meV/GPa. It's the crystal's change of volume at a fixed number of sites. An atom's listed neighbours are only its nearest, and may leave out bonds that are over about a tenth longer. A charged defect's values depend on where its electrons go, and have the Fermi level tied to the valence band's top unless they name the conduction band. Where a strain splits either edge, dipoles and slopes take its mean, while the series takes the highest valence state and the lowest conduction one. Under biaxial strain the crystal is a film on the named plane with a free face, and under uniaxial stress a bar along the named direction with free sides, both by linear elasticity. Slopes are for the printed orientation under each equivalent plane or direction. The series takes at each sign the one that lowers the energy most, as if the defect could turn. Each charge is oriented and turned by itself, so the difference of two charges' printed slopes needn't be a level's. The values hold only for the printed form and its copies under the host's symmetry. Any form on an unlike site or along an unlike bond wasn't strained, though it can lie close in energy and have slopes of the other sign.", "notes": ["In this host relaxation volumes, and the slopes that follow from them, can depend on the supercell's size. In r²SCAN a larger supercell changed 5 of 14 tested states' relaxation volumes in this host by 12 to 26%.", "A charged state's volume from the pressure series' energies is rough in this host. A level that involves a strongly relaxed state can depend on the cell. ", "By the search it can also take the charge -1, at which it wasn't strained.", "All the methods share a supercell and k-point that needn't have the host's symmetry. Where an unpaired electron has nearly equal orbitals to choose from, that can pick one or turn the dipole."], "host_crystal": {"space_group": "P3_221", "a_b_c_Å": {"HSE06": [4.982, 4.982, 5.467], "DD-r²SCAN": [4.904, 4.904, 5.392], "r²SCAN": [4.919, 4.919, 5.416]}, "volume_per_atom_Å3": {"HSE06": 13.06, "DD-r²SCAN": 12.48, "r²SCAN": 12.61}, "bulk_modulus_GPa": {"HSE06": 32, "DD-r²SCAN": 36, "r²SCAN": 38}, "elastic_constants_in_HSE06_GPa": {"C11": 87, "C12": -3, "C13": 7, "C14": 20, "C24": -20, "C33": 94, "C44": 55, "C56": 20, "C66": 45}, "band_gap_eV": {"HSE06": 7.7, "DD-r²SCAN": 10.63, "r²SCAN": 6.61}, "gap_under_pressure_meV_per_GPa": {"HSE06": 105.0, "DD-r²SCAN": 129.0, "r²SCAN": 93.1, "G₀W₀": 77.2}, "dipole_to_add_per_unit_charge_for_the_conduction_band_in_HSE06_eV": [3.5, 3.5, 3.0, 0.0, 0.0, 0.0]}, "states": [{"charge": 1, "net_spin_μB": 0, "structure_in_HSE06": {"point_group_within_0.1_Å": "1", "in_words": "One F has 1 Si at 1.59 Å, and lies on a site of O, which in the perfect crystal has 2 neighbours at a mean 1.61 Å. One Sn lies between the sites, with 3 O at 1.87 to 1.90 Å and 1 O at 2.20 Å. A site of Si, which in the perfect crystal has 4 neighbours at a mean 1.61 Å, is empty, with 1 F at 1.72 Å, 1 O at 1.81 Å and 2 O at 2.06 to 2.07 Å from its middle. The host's other largest moves are O by 0.51 Å, O by 0.49 Å, O by 0.37 Å and O by 0.34 Å.", "nearest_atoms_Å": ["F 0.04 -1.17 -1.08", "Sn -0.07 1.13 0.86", "Si 1.02 -2.23 -1.74", "O -1.20 -0.27 1.49", "O -0.48 1.93 -0.79", "O 1.73 0.61 0.87", "O -0.67 2.63 2.36", "O -0.85 2.96 -3.08"]}, "Bader_charges_and_volumes_in_HSE06": "F -0.87 e and 17.9 Å³; Sn +2.59 e and 12.5 Å³; the perfect host's O -1.68 e and 18.2 Å³; the perfect host's Si +3.35 e and 2.7 Å³", "elastic_dipole_eV": {"HSE06": [4.3, -2.0, 1.1, -3.2, 2.1, -3.5], "DD-r²SCAN": [5.0, -2.1, 1.4, -3.8, 2.4, -3.4], "r²SCAN": [5.0, -1.9, 1.8, -3.9, 2.2, -2.9]}, "relaxation_volume_Å3": {"HSE06": 5.7, "DD-r²SCAN": 6.3, "r²SCAN": 6.8}, "relaxation_volume_with_the_Fermi_level_at_the_conduction_band_Å3": {"HSE06": 22.6, "DD-r²SCAN": 27.0, "r²SCAN": 21.7}, "slopes_of_the_formation_energy": {"meV_per_%_of_biaxial_strain": {"(0 0 1)": {"HSE06": -22, "DD-r²SCAN": -27, "r²SCAN": -26}}, "meV_per_%_of_strain_under_uniaxial_stress": {"[1 0 0]": {"HSE06": -55, "DD-r²SCAN": -68, "r²SCAN": -65}, "[1 1 0]": {"HSE06": 50, "DD-r²SCAN": 59, "r²SCAN": 52}, "[0 1 0]": {"HSE06": -27, "DD-r²SCAN": -25, "r²SCAN": -20}}}}, {"charge": 0, "net_spin_μB": 1, "structure_in_HSE06": {"point_group_within_0.04_Å": "1", "in_words": "One F has 1 Si at 1.57 Å, and lies 0.26 Å from a site of O, which in the perfect crystal has 2 neighbours at a mean 1.61 Å. One Sn lies between the sites, with 3 O at 1.94 to 1.97 Å. A site of Si, which in the perfect crystal has 4 neighbours at a mean 1.61 Å, is empty, with 1 O at 1.67 Å, 1 F at 1.82 Å and 2 O at 1.90 to 1.94 Å from its middle. The host's other largest moves are O by 0.61 Å, O by 0.60 Å, O by 0.49 Å and O by 0.42 Å. The largest moments, in μB, are 0.51 on Sn, 0.10 on O, 0.10 on O and 0.10 on O.", "nearest_atoms_Å": ["Sn 0.86 -0.69 0.79", "F -1.06 0.66 -0.96", "Si -2.42 0.26 -1.63", "O 0.36 1.10 1.45", "O 1.47 -0.50 -1.05", "O -0.87 -1.60 0.73", "O 3.07 -0.74 -3.02", "O -2.46 -3.45 1.56"]}, "Bader_charges_and_volumes_in_HSE06": "F -0.87 e and 16.2 Å³; Sn +2.00 e and 17.9 Å³", "elastic_dipole_eV": {"HSE06": [8.2, 5.1, 6.8, -2.0, -0.5, 1.1], "DD-r²SCAN": [9.1, 5.1, 7.4, -2.8, -0.8, 0.6], "r²SCAN": [8.8, 5.1, 7.3, -2.0, -0.9, 0.8]}, "relaxation_volume_Å3": {"HSE06": 33.6, "DD-r²SCAN": 31.9, "r²SCAN": 29.7}, "slopes_of_the_formation_energy": {"meV_per_%_of_biaxial_strain": {"(0 0 1)": {"HSE06": -123, "DD-r²SCAN": -130, "r²SCAN": -123}}, "meV_per_%_of_strain_under_uniaxial_stress": {"[1 0 0]": {"HSE06": -83, "DD-r²SCAN": -90, "r²SCAN": -80}, "[1 1 0]": {"HSE06": -59, "DD-r²SCAN": -47, "r²SCAN": -48}, "[0 1 0]": {"HSE06": -35, "DD-r²SCAN": -29, "r²SCAN": -26}}}}], "levels": [{"transition": "(+1/0)", "above_the_valence_band_eV": {"HSE06": 3.66, "DD-r²SCAN": 5.54, "r²SCAN": 2.91}, "growth_of_its_distance_from_the_valence_band_meV_per_GPa": {"HSE06": 174, "DD-r²SCAN": 160, "r²SCAN": 143}, "growth_of_its_distance_from_the_conduction_band_meV_per_GPa": {"HSE06": -69, "DD-r²SCAN": -31, "r²SCAN": -50}}], "agreement_of_the_methods": "Each of the defect's volumes and slopes has 3 methods. Of the 13 that aren't close to zero, they agree on every sign, and their range is a median 18% of the largest size. They agree on the order of the charges' volumes.", "series_in_HSE06": {"hydrostatic_pressure": {"volume_change_%": [-1.5, 0.0, 1.5], "pressure_GPa": [0.52, 0.0, -0.45], "band_gap_eV": [7.754, 7.702, 7.649], "charge_+1": {"change_in_formation_energy_meV": [21, 0, -13], "the_same_at_the_conduction_band_meV": [73, 0, -67], "mean_distance_from_F_to_its_1_nearest_Si_Å": [1.59, 1.588, 1.587], "mean_distance_from_Sn_to_its_3_nearest_O_Å": [1.884, 1.885, 1.887]}, "charge_0": {"change_in_formation_energy_meV": [100, 0, -99], "mean_distance_from_F_to_its_1_nearest_Si_Å": [1.572, 1.572, 1.573], "mean_distance_from_Sn_to_its_3_nearest_O_Å": [1.955, 1.956, 1.956]}, "(+1/0)_above_the_valence_band_eV": [3.739, 3.66, 3.574]}, "biaxial_strain_on_(0 0 1)": {"strain_%": [-2.0, -1.0, 0.0, 1.0, 2.0], "stress_GPa": [-1.82, -0.88, 0.0, 0.78, 1.53], "volume_change_per_unit_strain": 1.85, "band_gap_eV": [7.834, 7.768, 7.702, 7.633, 7.55], "rise_of_the_valence_top_beyond_its_mean_slope_meV": [-1, -1, 0, 4, 21], "charge_+1": {"change_in_formation_energy_meV": [50, 24, 0, -18, -14], "the_same_at_the_conduction_band_meV": [182, 90, 0, -87, -167], "mean_distance_from_F_to_its_1_nearest_Si_Å": [1.592, 1.589, 1.588, 1.587, 1.586], "mean_distance_from_Sn_to_its_3_nearest_O_Å": [1.882, 1.884, 1.885, 1.887, 1.888]}, "charge_0": {"change_in_formation_energy_meV": [238, 120, 0, -124, -260], "mean_distance_from_F_to_its_1_nearest_Si_Å": [1.57, 1.571, 1.572, 1.573, 1.574], "mean_distance_from_Sn_to_its_3_nearest_O_Å": [1.952, 1.954, 1.956, 1.957, 1.96]}, "(+1/0)_above_the_valence_band_eV": [3.848, 3.755, 3.66, 3.554, 3.414]}, "uniaxial_stress_along_[1 0 0]_unless_another_is_named": {"strain_%": [-1.0, 0.0, 1.0], "stress_GPa": [-0.8, 0.0, 0.8], "volume_change_per_unit_strain": 0.89, "band_gap_eV": [7.733, 7.702, 7.657], "rise_of_the_valence_top_beyond_its_mean_slope_meV": [0, 0, 13], "charge_+1": {"direction": ["[1 1 0]", null, "[1 0 0]"], "change_in_formation_energy_meV": [-48, 0, -41], "the_same_at_the_conduction_band_meV": [-18, 0, -86], "mean_distance_from_F_to_its_1_nearest_Si_Å": [1.589, 1.588, 1.59], "mean_distance_from_Sn_to_its_3_nearest_O_Å": [1.885, 1.885, 1.885]}, "charge_0": {"direction": ["[0 1 0]", null, "[1 0 0]"], "change_in_formation_energy_meV": [34, 0, -85], "mean_distance_from_F_to_its_1_nearest_Si_Å": [1.573, 1.572, 1.572], "mean_distance_from_Sn_to_its_3_nearest_O_Å": [1.956, 1.956, 1.956]}, "(+1/0)_above_the_valence_band_eV": [3.742, 3.66, 3.615]}}, "run_times": ["HSE06 relaxation and search for lower states of the perfect supercell, in the DFT code (144 atoms): 24 s on one H200.", "HSE06 relaxation and search for lower states, in the DFT code, 2 runs (144 atoms): 29 to 32 s each on one H100.", "HSE06 relaxations and searches for lower states under strain of the perfect supercell, in the DFT code, 2 runs (144 atoms): 36 to 37 s each on one H100.", "HSE06 relaxations and searches for lower states under strain of the perfect supercell, in the DFT code, 3 runs (144 atoms): 38 to 68 s each on one H200.", "HSE06 relaxations and searches for lower states under strain, in the DFT code, 2 runs (144 atoms): 140 to 143 s each on one H100.", "DD-r²SCAN relaxation and search for lower states of the perfect supercell, in the DFT code (144 atoms): 47 s on one H200.", "DD-r²SCAN relaxation and search for lower states, in the DFT code, 2 runs (144 atoms): 41 to 55 s each on one H100.", "r²SCAN relaxation and search for lower states of the perfect supercell, in the DFT code (144 atoms): 97 s on 8 vCPUs (AMD EPYC).", "r²SCAN relaxation and search for lower states, in the DFT code, 2 runs (144 atoms): 135 to 418 s each on 8 vCPUs (AMD EPYC 9755)."]}